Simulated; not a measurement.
{"reaction": "SiBr4 + BH3 → SiHBr3 + BH2Br", "what": "Exchange of ligands in the gas: Br on Si changes places with H on the B of BH3.", "about": "One reaction of two uncharged molecules in the gas. The first is a precursor for atomic layer or chemical vapour deposition, a fragment of one or the product of its earlier exchanges, and the other a co-reactant, etchant, by-product or radical that it may meet. Such reactions run where doses overlap, and are only analogues of those on a surface. The reaction was listed by rule, so the same pair may react faster in another way, and its molecules may never have been made. Each is taken as a monomer, though some, such as BH3 and many of Al's, dimerise. Formulas show which atoms are joined, and no multiple bonds.", "method": {"program": "PySCF 2.15.1, in Gaussian basis sets with density fitting. Elements beyond Kr have scalar-relativistic core potentials, and lighter ones no relativity.", "search": "The learned potential OrbMol-v2 searched each molecule's shapes, conformers and spins. It sought the path from random guesses with the bonds half made, and by drawing the free molecules together, and followed each saddle down on both sides. Isomers of one complex are taken to interconvert freely.", "structures": "The lowest few forms of each molecule and the lowest path's saddles were relaxed in ωB97X-D3(BJ), in def2-TZVP with def2-SVP on C and H. So were that path's intermediates, and the reactants' complex and the deepest one where the potential binds them by over 34 kJ/mol, in one whole spin. That functional also gave the harmonic vibrations (by finite differences), the dipoles, the Mayer bond orders and the Hirshfeld charges, whose free atoms are spherical, spin-restricted Hartree–Fock ones.", "energies": "Single points on those structures in def2-TZVPD, with no counterpoise correction. ωB97M-V is the main method, and each molecule has the spin that is lowest in it. Open shells are unrestricted, and so is a singlet saddle, pair's complex or molecule with a partly filled d shell, where ωB97X-D3(BJ) finds that lower. Those states were tested for stability only in that functional, from which the others start. The d⁰ molecules of Cr, Ru and Os were tested too, unless a doubt says otherwise, but are taken as open shells only where all four functionals prefer that by 8 kJ/mol or more, since exact exchange favours it. Other singlet molecules are restricted and untested. r²SCAN has no exact exchange, and usually puts barriers too low. Spin–orbit coupling is left out, but for the levels of free O, OH and halogen atoms, which are from separate first-order PBE0 runs in our DFT code.", "CCSD(T)": "On restricted Hartree–Fock orbitals with a frozen core, in def2-TZVPP, plus MP2's change on going to def2-QZVPP. It isn't extrapolated to a complete basis. Transition metals' outer s and p shells, and the d shells of Ga to Br and In to I, are correlated in these valence bases with no counterpoise correction, which overbinds their saddles and complexes (by up to 26 kJ/mol, or 39%, in a few tests in MP2).", "thermal_terms": "Ideal gases at 1 bar, of rigid rotors with unscaled harmonic vibrations, each in one conformer. The entropy of modes under about 100 cm⁻¹ is damped by Grimme's formula. All the methods share these terms.", "rates": "Transition-state theory from the free reactants over each saddle, with Eckart's tunnelling. That is in series with their meeting, as hard spheres 5 Å across, and with the products' parting, by detailed balance with such a meeting (or for a single product, with its falling apart at kT/h). They're forward rates, in the limit of high pressure, with any complex in a steady state. An error of 10 kJ/mol changes one eightfold at 300 °C. The shared entropies' error can be tenfold too, and isn't in the spread."}, "known_errors": ["Against measurements on small molecules, ωB97M-V missed three of our five marks. Its reaction enthalpies are off by 7 kJ/mol on average (8%) in 27 cases with no transition metal, which passed, and by 20 (24%) in 14 with one, which missed. Its 16 rates of abstraction are off threefold on average, which passed. Its 12 other rates are off twentyfold, and their changes between like cases by 106%, which missed. The worst are its only two of transition metals: Ti(NMe2)4 with NH3 is ten million times too slow, for no known reason, and Fe(CO)4 with H2, which changes spin, 20,000 times too fast. Its 20 activation energies are off by 7 kJ/mol (42%), which missed. In that order CCSD(T), which lacks that Ti case, is off by 6%, 16%, elevenfold, eightfold and 21%. Four more cases have no calculated rate. Nearly all the rates are of silanes and germanes, and none is of Mo, W, Ru, Rh or Ir, nor of an exchange between centres, a silylation, an addition to an oxo or a transfer of O.", "In 47 random cases with a rate, most of them small, a separate search from other random starts gave one over ten times higher in 1 (2%), by 300,000 times, and over ten times lower in 2.", "DFT refines only the potential's lowest saddle for a stage, unless that fails. "], "molecules": {"SiBr4": {"spin": "singlet", "reacting_bonds": ["Si–Br 2.18 Å, order 1.26"], "charges_e": ["Si +0.25"], "dipole_D": 0.01, "symmetry_number": 12}, "BH3": {"spin": "singlet", "reacting_bonds": ["B–H 1.20 Å, order 0.98"], "charges_e": ["B +0.18"], "dipole_D": 0.0, "symmetry_number": 6}, "SiHBr3": {"spin": "singlet", "reacting_bonds": ["Si–H 1.47 Å, order 0.94"], "charges_e": ["Si +0.28"], "dipole_D": 0.7, "symmetry_number": 3}, "BH2Br": {"spin": "singlet", "reacting_bonds": ["B–Br 1.89 Å, order 1.34"], "charges_e": ["B +0.15"], "dipole_D": 0.66, "symmetry_number": 2}}, "reaction_enthalpy_at_298_K_kJ_mol": {"ωB97M-V": -8.0, "PW6B95-D3(BJ)": -10.9, "PBE0-D3(BJ)": -12.0, "r²SCAN-D4": -13.1, "CCSD(T)": -11.3, "range": "5.1 kJ/mol, 46% of their mean size", "signs": "agree"}, "of_which_zero_point_kJ_mol": 5.1, "reaction_entropy_at_298_K_J_mol_K": 31.1, "ωB97M-V_reaction_free_energy_at_1_bar_kJ_mol": {"100 °C": -19.8, "200 °C": -23.2, "300 °C": -26.6, "400 °C": -30.0}, "paths": [{"whole_spin": "singlet", "tries": 192, "path": "The lowest found. A lower one may exist.", "stages": [{"saddle_between": "the reactants' complex and the products' complex, by descents in DFT", "imaginary_mode_cm-1": "95i", "enthalpy_over_the_free_reactants_at_298_K_kJ_mol": {"ωB97M-V": 56.6, "PW6B95-D3(BJ)": 40.4, "PBE0-D3(BJ)": 32.9, "r²SCAN-D4": 40.0, "CCSD(T)": 59.9, "range": "27.0 kJ/mol, 59% of their mean size", "signs": "agree"}, "of_which_zero_point_kJ_mol": 14.1, "entropy_at_298_K_J_mol_K": -140.7, "parting": ["Si–Br 2.43 Å, order 0.70", "B–H 1.27 Å, order 0.54"], "forming": ["Si–H 1.70 Å, order 0.41", "B–Br 2.09 Å, order 0.78"], "other_bonds_between_the_two": ["Si–B 2.35 Å, order 0.24"], "charge_on_the_first_reactants_atoms_e": 0.13, "structure_Å": "Br 0.00 0.00 0.00; Si -1.23 -1.50 1.08; Br -3.06 -0.27 1.37; Br -1.72 -3.16 -0.26; Br -1.54 -2.57 3.24; B 0.41 -2.13 2.63; H 1.13 -3.06 2.86; H 0.67 -1.02 2.98; H 0.28 -2.23 1.38"}]}], "rates": {"°C": [100, 200, 300, 400], "log10_rate_constant_cm3_per_molecule_and_s": {"ωB97M-V": [-21.7, -19.8, -18.6, -17.7], "PW6B95-D3(BJ)": [-19.4, -18.0, -17.1, -16.4], "PBE0-D3(BJ)": [-18.4, -17.2, -16.4, -15.8], "r²SCAN-D4": [-19.4, -18.0, -17.0, -16.4], "CCSD(T)": [-22.1, -20.2, -18.9, -17.9], "range": [3.7, 3.0, 2.5, 2.1]}, "ωB97M-V_log10_chance_per_collision": [-12.5, -10.6, -9.4, -8.6], "ωB97M-V_limited_at_300_°C_by": "a saddle", "ωB97M-V_tunnelling_factor_at_the_highest_saddle": [1.0, 1.0, 1.0, 1.0]}, "run_times": ["search over shapes, conformers and spins, with the learned potential OrbMol-v2, 4 runs (4 to 5 atoms): 12 to 17 s each on 4 vCPUs (AMD EPYC).", "ωB97X-D3(BJ) relaxations and vibrations, and single points in four functionals, in PySCF, 2 runs (5 atoms): 151 to 312 s each on 8 vCPUs (AMD EPYC, Intel Xeon).", "ωB97X-D3(BJ) relaxations and vibrations, and single points in four functionals, in PySCF, 2 runs (4 atoms): 14 to 43 s each on 4 vCPUs (AMD EPYC).", "search for a reaction's path, with the learned potential OrbMol-v2, 2 runs (9 atoms): 151 to 272 s each on 16 vCPUs (AMD EPYC, Intel Xeon).", "ωB97X-D3(BJ) saddle search and vibrations, and single points in four functionals, in PySCF (9 atoms): 3,033 s on 8 vCPUs (AMD EPYC).", "CCSD(T) in a triple-zeta basis, and MP2 in that and a quadruple-zeta one, in PySCF (9 atoms): 1,267 s on 32 vCPUs (Intel Xeon).", "CCSD(T) in a triple-zeta basis, and MP2 in that and a quadruple-zeta one, in PySCF (5 atoms): 351 s on 16 vCPUs (AMD EPYC).", "CCSD(T) in a triple-zeta basis, and MP2 in that and a quadruple-zeta one, in PySCF, 2 runs (4 atoms): 5 to 48 s each on 4 vCPUs (AMD EPYC).", "CCSD(T) in a triple-zeta basis, and MP2 in that and a quadruple-zeta one, in PySCF (5 atoms): 291 s on 8 vCPUs (AMD EPYC)."]}